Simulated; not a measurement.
{"title": "Diffusion of Mo through V₂AlC, as an interstitial", "series": ["Guests in V₂AlC, between the sites", "Mo in conducting carbides, between the sites"], "method": "Plane-wave PAW DFT in our DFT code, in a neutral periodic cell of the ideal crystal, of fixed size, at 0 K, with no zero-point energy or spin–orbit coupling. The learned potential PET-OMat-S 1.0 proposed starting structures, and gives none of the values. r²SCAN relaxed them with quicker settings: a 2×2×2 k-mesh, a smearing of 0.2 eV, coarser grids, larger cores for a host's late metals, and plane waves that fade out around 390 eV. r²SCAN's energies are single points at those structures, on a 6×6×5 mesh (interpolated from a coarser one) with that cutoff at 450 eV and a search for lower electronic and magnetic states, and are extrapolated from a smearing of 0.1 eV to none. PBEsol, RPBE and optB86b-vdW gave single points on the coarse mesh, with spin only where r²SCAN has moments and with those structures stretched to each one's own lattice, and take r²SCAN's correction for the mesh. HSE06 did likewise at r²SCAN's lattice, for r²SCAN's lowest form and highest saddle alone, though a hybrid on so coarse a mesh is unreliable in a conductor.", "search": "The potential found 28 forms and tried 104 paths between them. r²SCAN then made 27 relaxations, screened the saddles that could matter by single points, and made 12 climbing-image elastic bands, from bent starts. No saddle's vibrations were calculated. The search lets the guest push out a host atom that stays near, but adds no other defect to the ideal crystal. This is diffusion through the perfect lattice, while in a real film grain boundaries are often much faster.", "definitions": "The migration barrier is the highest saddle of the lowest path found on which the guest can travel without end, over the defect's lowest form. The highest saddle over the guest's own element is the solution energy plus the barrier. The guest comes from body-centred cubic Mo. The host's formation energy takes its carbon from diamond. A relaxation volume is by how much the defect would swell the crystal at a fixed shape (which the bulk modulus also assumes), and directions are on the conventional cell's three axes.", "known_errors": "Interstitials' barriers in compounds haven't been checked against measurements. In tests, a final mesh 1.6 times as dense moved 9 barriers by 0.01 eV on average (0.4% of their size, and 0.03 eV at most), and 21 vacancies' formation energies by 0.03 eV on average (1.4% of their size, and 0.13 eV at most). Cells of twice the size moved 14 barriers by 0.09 eV on average (3.0% of their size, and 0.39 eV at most), and 12 vacancies' formation energies by 0.07 eV on average (2.3% of their size, and 0.29 eV at most). VASP in our DFT code's place moved 7 barriers by 0.01 eV on average (0.3% of their size, and 0.02 eV at most), and 4 vacancies' formation energies by 0.01 eV on average (0.3% of their size, and 0.02 eV at most). The search can miss a lower path or form. Of 53 routes that a test searched again, twice as hard and with other potentials, 4 ended with a saddle or a resting form over 0.1 eV lower, and 2 with one that much higher, by up to 23% of the barrier. ", "host": {"name": "V₂AlC", "structure": "layered MAX phase", "space_group": "P6_3/mmc (194)", "r²SCAN lattice constants, Å": [2.886, 2.886, 13.119], "r²SCAN bulk modulus, GPa": 185, "supercell": "128 sites, at least 11.54 Å from their images", "formation energy, eV per atom": {"r²SCAN": -0.62, "PBEsol": -0.58, "RPBE": -0.56, "optB86b-vdW": -0.57}}, "values": {"migration barrier, eV": {"r²SCAN": 0.89, "PBEsol": 0.79, "RPBE": 0.74, "optB86b-vdW": 0.76, "HSE06": 1.03}, "solution energy, eV": {"r²SCAN": 4.53, "PBEsol": 4.53, "RPBE": 4.25, "optB86b-vdW": 4.3}, "highest saddle over the guest's own element, eV": {"r²SCAN": 5.41, "PBEsol": 5.32, "RPBE": 4.99, "optB86b-vdW": 5.07}, "directions": "That barrier is for travel within the (0 0 1) plane or any equivalent.", "migration barrier in all three dimensions (an upper bound), eV": {"r²SCAN": 5.8, "PBEsol": 5.53, "RPBE": 5.42, "optB86b-vdW": 5.54}, "agreement": "r²SCAN, PBEsol, RPBE and optB86b-vdW put the migration barrier from 0.74 to 0.89 eV, a spread of 17% of r²SCAN's value."}, "rates": {"about": "Each is log₁₀ of a rate in s⁻¹, as ν exp(−E/kT) with that functional's energy. ν is 3.9 THz, the frequency in a sine-shaped well of the limiting hop's r²SCAN height, length and mass. That leaves out the entropy and the number of equivalent hops, which can add two or more decades, and an error of 0.1 eV is 0.75 decades at 400 °C.", "one interstitial's passages over the highest saddle": {"100 °C": {"r²SCAN": 0.6, "PBEsol": 2.0, "RPBE": 2.6, "optB86b-vdW": 2.3}, "400 °C": {"r²SCAN": 6.0, "PBEsol": 6.7, "RPBE": 7.0, "optB86b-vdW": 6.9}, "800 °C": {"r²SCAN": 8.4, "PBEsol": 8.9, "RPBE": 9.1, "optB86b-vdW": 9.0}}}, "the lowest form, in r²SCAN": {"form": "The guest is on a site of Al, 0.46 Å from its centre. Empty or shared site: Al (3.3 Å from the guest). An atom of Al (2.4 Å from the guest) lies off the sites, 2.29 Å from an atom of Al. An atom of Al (4.7 Å from the guest) lies off the sites, 2.28 Å from an atom of Al.", "guest's nearest atoms' distances, Å": {"Al": [2.45, 2.5, 2.63, 2.82, 3.03, 3.16], "V": [2.62, 2.62, 2.64, 2.64, 3.08, 3.08]}, "guest's moment, μB": 0.0, "relaxation volume, Å³": 18.3, "atoms around the guest (x y z from it, Å)": "Al 2.45 -0.12 0.00; Al -2.49 -0.24 0.00; V -1.01 -1.02 -2.19; V -1.01 -1.02 2.19; Al -1.03 2.42 0.00; V 0.44 1.48 -2.15; V 0.44 1.48 2.15; Al -1.01 -2.64 0.00; Al 1.80 2.44 0.00; V 1.83 -1.03 -2.25; V 1.83 -1.03 2.25; Al 1.79 -2.60 0.00"}, "the highest saddle, in r²SCAN": {"on a hop in which": "an atom of Al moves 1.33 Å, an atom of Al moves 1.33 Å and the guest moves 1.23 Å", "guest's nearest atoms' distances, Å": {"Al": [2.35, 2.35, 2.57, 2.63], "V": [2.44, 2.44, 3.01, 3.01, 3.01, 3.02]}, "guest's moment, μB": 0.0, "relaxation volume, Å³": 20.1, "atoms around the guest (x y z from it, Å)": "Al -0.89 -2.17 0.00; Al 1.43 1.86 0.00; V -0.88 0.51 2.21; V -0.88 0.51 -2.21; Al 2.22 -1.29 0.00; Al -2.28 1.32 0.00; V 2.06 0.46 2.15; V 2.06 0.46 -2.16; V 0.64 -2.01 2.16; V 0.64 -2.01 -2.16; C 0.60 -0.35 3.29; C 0.60 -0.35 -3.29"}, "path": {"about": "Energies here are r²SCAN's with the quicker settings, over form A, which is the lowest with the final ones. These hops can be repeated without end, and each round advances the guest by 2.89 Å along [0 1 0] on average.", "forms": {"A": {"energy, eV": 0.0, "form": "The guest is on a site of Al, 0.46 Å from its centre. Empty or shared site: Al (3.3 Å from the guest). An atom of Al (2.4 Å from the guest) lies off the sites, 2.29 Å from an atom of Al. An atom of Al (4.7 Å from the guest) lies off the sites, 2.28 Å from an atom of Al."}, "B": {"energy, eV": 0.1, "form": "The guest lies off the sites, 0.86 Å from the nearest. Empty or shared site: Al (0.9 Å from the guest). An atom of Al (2.3 Å from the guest) lies off the sites, 2.23 Å from an atom of Al."}, "C": {"energy, eV": 0.22, "form": "The guest is on a site of Al, 0.01 Å from its centre. An atom of Al (3.3 Å from the guest) lies off the sites, 2.25 Å from an atom of Al."}}, "hops": [{"from": "B", "to": "C", "in which": "an atom of Al moves 1.61 Å and an atom of Al moves 1.56 Å", "top, eV": 0.54}, {"from": "C", "to": "B", "in which": "an atom of Al moves 1.61 Å and an atom of Al moves 1.56 Å", "top, eV": 0.54}, {"from": "B", "to": "B", "in which": "an atom of Al moves 1.33 Å, an atom of Al moves 1.33 Å and the guest moves 1.23 Å", "top, eV": 0.89}]}, "run_times": ["r²SCAN relaxation of the perfect supercell, in our DFT code (128 atoms): 65 s on 16 vCPUs (AMD EPYC).", "r²SCAN single points at the full cutoff, on the fine mesh with a search for lower electronic states, and on the coarse mesh, in our DFT code, 3 runs (128 to 129 atoms): 1,076 to 3,375 s each on 16 vCPUs (AMD EPYC, Intel Xeon).", "single points in PBEsol, RPBE, optB86b-vdW, in our DFT code (128 atoms): 137 s on 8 vCPUs (AMD EPYC).", "relaxations of a reference crystal or molecule in each functional, in our DFT code, 10 runs (1 to 8 atoms): 5 to 43 s each on 8 vCPUs (AMD EPYC).", "a search for forms and paths with the learned potential PET-OMat-S 1.0, which only proposes structures, 2 runs (129 atoms): 1,926 to 2,009 s each on 8 vCPUs (AMD EPYC).", "a stretch of the search for the lowest path, which is many r²SCAN relaxations and elastic bands, in our DFT code, 5 runs (129 atoms): 1,297 to 4,340 s each on 16 vCPUs (AMD EPYC, Intel Xeon).", "r²SCAN single points at the full cutoff, on the fine mesh with a search for lower electronic states, and on the coarse mesh, in our DFT code (129 atoms): 68 s on one H100.", "single points in PBEsol, RPBE, optB86b-vdW, in our DFT code (129 atoms): 36 s on one H100.", "single points in HSE06, in our DFT code (129 atoms): 55 s on one H100."]}